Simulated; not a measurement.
{"formula": "LaMgCuP2", "space_group": "P3m1", "property": "phonon spectrum", "method": {"name": "harmonic phonons by finite displacements in r²SCAN", "program": "The DFT code for the forces and phonopy 4.13 for the interpolation, with our own scripts for the force constants and sums", "known_error": "In our tests of r²SCAN on insulators without moments, the highest optical frequency at Γ, without any longitudinal shift, was typically 1.3% from the measured one (91 crystals) and the entropy at 298 K 1.2% (62), with nine in ten within about 6 and 4%, but one soft polar mode was 30% too low."}, "notes": ["The force constants are from frozen waves at 4 distinct wavevectors, on a superlattice that is at least 8 Å across.", "The LO–TO splitting is from Born charges and ε∞ found by perturbation theory with r²SCAN.", "The optical frequencies at Γ are without the shift of the longitudinal modes.", "On a superlattice under 10 Å across the displacements may be off by 5% or more, since it has few of the long waves on which they rest.", "The sums over the modes are given whether or not the crystal survives to each temperature, and leave out anharmonicity and thermal expansion.", "An instability between the calculated wavevectors could be missed, as could a weak one to a uniform strain.", "The Debye temperature is that of a Debye spectrum with the same mean frequency, and can lie far from the usual one, which rests on the sound waves.", "The dispersion's lines are in the reciprocal axes of the conventional cell, and run from Γ up to the wave that doubles the primitive cell. A point with * is interpolated, which is least sure for the lowest branches, and can make a real mode imaginary. At ζ = 0 the longitudinal modes have their shift for that direction. On a superlattice under 10 Å across, a low mode with * can be off by half or more, as one was in our test of HfVGe."], "structure": {"cell": {"a": 4.147, "c": 6.924}, "sites": [["La", "1a", 0, 0, 0], ["Mg", "1b", "1/3", "2/3", 0.4027], ["Cu", "1c", "2/3", "1/3", 0.6588], ["P", "1b", "1/3", "2/3", 0.7597], ["P", "1c", "2/3", "1/3", 0.2787]], "relaxed_in": "r²SCAN", "starting_structure": "a guess, made by putting other elements into another crystal's structure, and relaxing or resizing it with learned potentials"}, "values": {"has_imaginary_modes": false, "highest_frequency_cm-1": 405, "optical_frequencies_at_gamma_cm-1": [96, 96, 106, 127, 127, 199, 226, 226, 274, 329, 329, 375], "highest_longitudinal_frequency_at_gamma_cm-1": 403, "frequencies_at_zone_boundary_cm-1": {"A": [53, 53, 81, 82, 82, 130, 130, 134, 190, 229, 229, 291, 329, 329, 405], "L": [77, 89, 90, 99, 109, 125, 149, 196, 209, 243, 275, 297, 318, 327, 370], "M": [86, 89, 89, 102, 109, 140, 148, 194, 215, 243, 280, 285, 320, 326, 370]}, "dispersion_cm-1": {"(ζ, 0, 0)": {"ζ = 0": [0, 0, 0, 96, 98, 106, 127, 131, 199, 226, 252, 274, 329, 360, 375], "ζ = 1/8*": [36, 39, 63, 97, 101, 105, 129, 147, 197, 229, 256, 271, 329, 357, 375], "ζ = 1/4*": [64, 69, 93, 99, 100, 123, 136, 181, 193, 234, 259, 272, 328, 347, 373], "ζ = 3/8*": [79, 85, 93, 101, 105, 137, 144, 193, 209, 240, 267, 281, 327, 332, 371], "ζ = 1/2": [86, 89, 89, 102, 109, 140, 148, 194, 215, 243, 280, 285, 320, 326, 370]}, "(ζ, ζ, 0)": {"ζ = 0": [0, 0, 0, 96, 98, 106, 127, 131, 199, 226, 252, 274, 329, 360, 375], "ζ = 1/6*": [69, 79, 94, 97, 104, 128, 147, 184, 194, 239, 258, 273, 329, 342, 372], "ζ = 1/4*": [81, 88, 95, 104, 111, 136, 172, 196, 205, 252, 267, 278, 315, 336, 370], "ζ = 1/3*": [83, 85, 98, 106, 119, 132, 189, 200, 206, 263, 266, 284, 295, 339, 369], "ζ = 1/2": [86, 89, 89, 102, 109, 140, 148, 194, 215, 243, 280, 285, 320, 326, 370]}, "(0, 0, ζ)": {"ζ = 0": [0, 0, 0, 96, 96, 109, 127, 127, 226, 226, 231, 285, 329, 329, 403], "ζ = 1/8*": [18, 18, 32, 94, 94, 111, 128, 128, 226, 227, 227, 286, 329, 329, 403], "ζ = 1/4*": [34, 34, 60, 90, 90, 116, 129, 129, 214, 227, 227, 288, 329, 329, 404], "ζ = 3/8*": [47, 47, 76, 85, 85, 126, 129, 129, 199, 228, 228, 291, 329, 329, 405], "ζ = 1/2": [53, 53, 81, 82, 82, 130, 130, 134, 190, 229, 229, 291, 329, 329, 405]}}, "density_of_states": {"bin_width_cm-1": 25, "percent_of_modes": [0, 1, 5, 18, 13, 8, 3, 9, 4, 7, 7, 6, 3, 10, 5, 2, 0]}, "mean_frequency_cm-1": 195, "mean_frequency_by_element_cm-1": {"La": 116, "Mg": 259, "Cu": 95, "P": 253}, "debye_temperature_of_the_mean_frequency_K": 375, "widest_gap_cm-1": 8, "branch_groups": [{"branches": 14, "range_cm-1": [0, 360], "kinetic_energy_percent": {"P": 39, "Cu": 21, "La": 21, "Mg": 18}}, {"branches": 1, "range_cm-1": [368, 405], "kinetic_energy_percent": {"Mg": 50, "P": 49}}], "zero_point_energy_meV_per_atom": 36.3, "vibrational_free_energy_meV_per_atom": {"50 K": 36, "100 K": 33, "200 K": 15, "298 K": -12, "600 K": -138, "1000 K": -364}, "vibrational_entropy_J_per_K_mol_atoms": {"50 K": 3.1, "100 K": 10.1, "200 K": 22.4, "298 K": 31.1, "600 K": 47.7, "1000 K": 60.3}, "isochoric_heat_capacity_J_per_K_mol_atoms": {"50 K": 6.5, "100 K": 14.1, "200 K": 20.7, "298 K": 22.8, "600 K": 24.4, "1000 K": 24.7}, "isochoric_specific_heat_at_298_K_J_per_g_K": 0.395, "mean_on_site_force_constant_N_per_m": {"La": 128, "Mg": 107, "Cu": 36, "P": 127}, "rms_displacement_along_one_axis_at_298_K_Å": {"La": 0.077, "Mg": 0.092, "Cu": 0.121, "P": 0.081}, "rms_displacement_along_one_axis_at_0_K_Å": {"La": 0.035, "Mg": 0.056, "Cu": 0.054, "P": 0.05}, "rms_displacement_by_axis_at_298_K_Å": {"La": {"c": 0.084, "perpendicular to c": 0.073}, "Mg": {"c": 0.084, "perpendicular to c": 0.096}, "Cu": {"c": 0.129, "perpendicular to c": 0.117}, "P": {"c": 0.083, "perpendicular to c": 0.08}}}, "ground_state": {"method": "r²SCAN", "program": "dft", "energy_above_hull_meV_per_atom": 0, "magnetic_order": "none"}, "notes_on_the_results": {"notes": ["The zone's boundary is listed only where a wave doubles the cell. The softest mode there has 65% of its kinetic energy on La, 17% on P and 14% on Cu, and moves the atoms mostly perpendicular to c. La moves furthest.", "The remaining notes are on the crystal's structure and ground state.", "At its size, the gap in r²SCAN is typically 20 to 40% too narrow, by our tests, and can be under half the real one."]}, "run_times": {"this_property": ["r²SCAN single point, 11 runs (5 atoms, 600 k-points): 15 to 35 s each on 4 vCPUs (AMD EPYC), summing to 5.5 min.", "r²SCAN single point, 25 runs (10 atoms, 300 k-points): 15 to 23 s each on 16 vCPUs (AMD EPYC), summing to 7.3 min.", "r²SCAN DFPT permittivity and Born charges with their ground state (5 atoms, 288 k-points, further k-points of its own for the field's response): 13 s on 16 vCPUs (AMD EPYC).", "phonopy, phonon spectrum and thermal properties from given force constants (5 atoms): 2 s on 4 vCPUs (AMD EPYC).", "phonopy, phonon density of states from given force constants (5 atoms): 2 s on 4 vCPUs (AMD EPYC).", "phonopy, phonon dispersion from given force constants (5 atoms): 2 s on 4 vCPUs (AMD EPYC).", "Together these used 2.4 vCPU-hours."]}}